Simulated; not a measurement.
{"formula": "Ba9SrTi10O30", "space_group": "P4", "property": "relaxed structure and ground state", "method": {"name": "PBE", "program": "dft", "in_general": "The crystal is relaxed with density functional theory in a plane-wave PAW code, using PBE, a GGA functional, with spin. DFT starts from a learned potential's guess (PET-MAD or PET-OMat) where that lies near the starting structure, and from the starting structure too where the guess goes far. A few collinear magnetic orders are tried wherever a moment survives, and the relaxation keeps the starting symmetry unless such an order lowers it. All this is at 0 K, for perfectly ordered crystals, without zero-point energy, spin–orbit coupling, a Hubbard U or long-range dispersion forces.", "caveats": ["The real crystal has Ba and Sr at random. This is an ordered model of it, in a supercell of ten formula units."]}, "values": {"volume_Å3_per_atom": 13.25, "density_g_per_cm3": 5.72, "formation_energy_eV_per_atom": -3.103, "band_gap_eV": 1.85, "magnetic_order": "none"}, "structure": {"cell": {"a": 8.897, "c": 8.367}, "sites": [["Ba", "1a", 0, 0, 0], ["Ba", "4d", 0.1997, 0.4008, -0.0009], ["Ba", "4d", 0.1995, 0.4003, 0.5002], ["Sr", "1a", 0, 0, 0.4868], ["Ti", "1b", 0.5, 0.5, 0.2418], ["Ti", "1b", 0.5, 0.5, 0.7401], ["Ti", "4d", 0.1, 0.7008, 0.2428], ["Ti", "4d", 0.0991, 0.7025, 0.7393], ["O", "1b", 0.5, 0.5, 0.0245], ["O", "1b", 0.5, 0.5, 0.5234], ["O", "2c", 0, 0.5, 0.2663], ["O", "2c", 0, 0.5, 0.7613], ["O", "4d", 0.0987, 0.1976, 0.2681], ["O", "4d", 0.0994, 0.1994, 0.765], ["O", "4d", 0.0996, 0.7007, 0.0257], ["O", "4d", 0.0985, 0.7062, 0.5227], ["O", "4d", 0.3003, 0.6011, 0.2653], ["O", "4d", 0.2999, 0.6011, 0.7632]], "relaxed_in": "PBE", "starting_structure": "a guess, made by putting Sr on some of the Ba sites of a supercell of BaTiO3", "before_relaxation": {"space_group": "P4", "cell": {"a": 8.901, "c": 8.027}, "sites": [["Ba", "1a", 0, 0, 0], ["Ba", "4d", 0.2, 0.4, 0], ["Ba", "4d", 0.2, 0.4, 0.5], ["Sr", "1a", 0, 0, 0.5], ["Ti", "1b", 0.5, 0.5, 0.239], ["Ti", "1b", 0.5, 0.5, 0.739], ["Ti", "4d", 0.1, 0.7, 0.239], ["Ti", "4d", 0.1, 0.7, 0.739], ["O", "1b", 0.5, 0.5, 0.0105], ["O", "1b", 0.5, 0.5, 0.5105], ["O", "2c", 0, 0.5, 0.256], ["O", "2c", 0, 0.5, 0.756], ["O", "4d", 0.1, 0.2, 0.256], ["O", "4d", 0.1, 0.2, 0.756], ["O", "4d", 0.1, 0.7, 0.0105], ["O", "4d", 0.1, 0.7, 0.5105], ["O", "4d", 0.3, 0.6, 0.256], ["O", "4d", 0.3, 0.6, 0.756]]}}, "notes_on_the_results": {"notes": ["Relaxed Ba₉SrTi₁₀O₃₀: space group P4, 50 atoms in the primitive cell, 13.25 Å³ per atom, 5.72 g/cm³", "Neighbours: Ba1, Ba2 and Ba3 have 12 O at 2.79 to 3.02 Å [BaO₁₂ cuboctahedron]. Sr has 12 O (4 at 2.69, 4 at 2.77 and 4 at 3.06 Å) [SrO₁₂ cuboctahedron]. Ti1, Ti2, Ti3 and Ti4 have 6 O (5 at 1.81 to 2.01 and 1 at 2.34 to 2.40 Å) [TiO₆ octahedron, uneven bonds, angles 83 to 96°]. O1, O2 and O7 have 2 Ti (1 at 1.81 to 1.82 and 1 at 2.36 to 2.40 Å) (180° apart) and 4 Ba at 2.82 to 2.83 Å. O3, O4, O9 and O10 have 2 Ti at 2.00 to 2.01 Å (169° apart) and 4 Ba at 2.79 to 2.99 Å. O5 has 2 Ti at 2.00 Å (168° apart), 1 Sr at 2.69 Å and 3 Ba (1 at 2.80, 1 at 2.98 and 1 at 3.02 Å). O6 has 2 Ti at 1.98 and 1.99 Å (168° apart), 3 Ba (1 at 2.79, 1 at 2.80 and 1 at 2.98 Å) and 1 Sr at 3.06 Å. O8 has 2 Ti at 1.81 and 2.34 Å (178° apart), 1 Sr at 2.77 Å and 3 Ba (2 at 2.82 and 1 at 2.87 Å). The shortest Ba–Ti distance is 3.45 Å, Sr–Ti 3.47 Å, Ti–Ti 3.95 Å, Ba–Ba 3.97 Å and Ba–Sr 3.98 Å.", "Formation energy: −3.103 eV per atom, from bcc Ba (space group Im-3m), fcc Sr (space group Fm-3m), hcp Ti (space group P6_3/mmc) and O₂ molecules.", "Magnetism: no moments survive from a start with parallel spins.", "Band gap (PBE): 1.85 eV. Whether it is direct is left open, since the calculated cell is nearly 10 copies of a smaller one, whose bands it folds together."]}, "run_times": {"this_calculation": ["The learned potential PET-MAD, first guess at the structure, which DFT may not use (50 atoms): 13 s on 4 vCPUs (AMD EPYC).", "PBE single point, 2 runs (50 atoms): 10 s (54 k-points) and 52 s (3×3×3 k-mesh, spin-polarised) on 16 vCPUs.", "PBE relaxation (50 atoms, 3×3×3 k-mesh, 9 steps): 90 s on 16 vCPUs (AMD EPYC).", "PBE single point with band energies, 6 runs (50 atoms, 3×3×3 k-mesh): from 19 s (bands at 6 k-points) to 50 s (bands at 20 k-points) on 16 vCPUs, summing to 3.5 min.", "Together these used 98 vCPU-minutes."]}}